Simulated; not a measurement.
{"property": "nucleation of a metal on a surface: a small cluster, flat against heaped", "metal": "Rh", "atoms": 5, "substrate": "monolayer MoSe₂", "series": ["Rh clusters on monolayer MoSe₂, by the number of atoms", "Clusters of 5 atoms on monolayer MoSe₂, by the metal", "Clusters of 5 Rh atoms, by the substrate"], "slab": "It's one free-standing layer. Its cell has 48 atoms.", "method": "Plane-wave PAW DFT, with a dipole correction, a 2×2 k-mesh and 0.03 eV of Gaussian smearing, from which the energies are extrapolated to none. r²SCAN+rVV10 (cutoff 450 eV) chose the structures. PBEsol (420 eV) and rev-vdW-DF2 (420 eV) relaxed those again wherever they give a value, with no wider search. Each of these has its own lattice constant. In the DFT code each final energy had a search for lower electronic states with collinear spins, which doesn't try every magnetic order. There is no spin–orbit, zero-point or thermal term, and no vibrations were calculated. The free atom is in each method's lowest state, which needn't be the real atom's.", "search": "The learned potentials PET-MAD-S v1.6.0 and PET-OMat-S v1.0.0 (with D3) and a third one relaxed 470 random, grown and altered starts, and any that split or came within 4.3 Å of its periodic image was dropped. r²SCAN+rVV10 at 450 eV on a 1×1 k-mesh shifted off Γ began to relax 23 of their low structures, and went on with 4, of which 3 had the full settings. A potential also chose some of the relaxations' steps, but every structure here ends on DFT's own forces (at most 0.06 eV/Å, or 0.08 in the other relaxed methods).", "definitions": "A cluster is heaped if an atom sits on top of others, or stands over 1.2 Å above one and clearly further from the slab, so an upright one counts. Any other is called flat, and can be tilted, puckered or even three-dimensional. Either may be a saddle. One under which a bond of the slab has parted counts apart, as reacted. Reactions, alloying and defects weren't searched for. But for their difference, the energies are of the lower of flat and heaped, and a positive binding is a gain.", "known_errors": "This method missed our own marks against measurements. In r²SCAN+rVV10, dimers' binding on metals had a median error of 47% (0.09 eV; always guessing the measured median gives 34%), too strong in 6 of 14, with the right sign in 10 of 11 changes over 0.1 eV. Lone atoms' binding, nearly all on metals, had a median error of 26% (0.53 eV; always guessing the measured median gives 15%), too strong in 21 of 26, with the right sign in 48 of 62 changes over 0.1 eV. Whether the flat cluster of six is the lower gave the observed wetting in 50 of 59 pairs, and wrongly said 'wets' in 9 and 'does not wet' in 0, while guessing that metals alone are wetted gets 50. No nitride, silica or passivated face was among these. A search of twice the effort from another seed, on 25 random pairs of this sort, ended over 0.1 eV lower for 8 of 129 structures and as much higher for 1 (by at most 1.2 eV, or 11% of that one's binding against free atoms). It found 6 forms that the first hadn't, and missed 3. With a denser mesh (and a metal one layer thicker) or a wider sheet, the binding per atom of 12 clusters of four against free atoms moved by at most 0.09 eV (2%). Heaped less flat moved by at most 0.11 eV (10% of its mean size), but for one case whose new search missed the lowest heap, by 2.0 eV.", "doubts": ["Some of these results are doubtful; see the notes after them."], "note": "Its flat form's atoms differ in height by 1.0 Å, so that form isn't a level layer.", "energies_eV": {"heaped less flat, for the whole cluster (positive if flat is lower)": {"r²SCAN+rVV10": -0.64, "PBEsol": -0.73, "rev-vdW-DF2": -0.76}, "binding per atom, against lone adatoms": {"r²SCAN+rVV10": 0.82, "PBEsol": 0.85, "rev-vdW-DF2": 0.89}, "binding of the last atom, against a lone adatom": {"r²SCAN+rVV10": 1.17, "PBEsol": 1.37, "rev-vdW-DF2": 1.5}, "energy per atom over the bulk metal": {"r²SCAN+rVV10": 2.28, "PBEsol": 2.29, "rev-vdW-DF2": 2.22}, "binding per atom, against free atoms": {"r²SCAN+rVV10": 3.51, "PBEsol": 4.39, "rev-vdW-DF2": 3.89}, "binding against two clusters, of 3 and 2 atoms": {"r²SCAN+rVV10": 2.21, "PBEsol": 2.16, "rev-vdW-DF2": 2.51}}, "agreement_on_the_sign": {"heaped less flat, for the whole cluster (positive if flat is lower)": "all 3 methods agree", "binding per atom, against lone adatoms": "all 3 methods agree"}, "structures_in_r²SCAN+rVV10": {"surface_cell_ang": [[13.22, 0.0], [6.61, 11.44]], "flat": {"shape": "three-dimensional", "raised_atoms": 0, "distances_between_neighbours_ang": [2.47, 2.48, 2.51, 2.6, 2.69, 2.76, 2.88], "each_atom's_nearest_in_the_slab_ang": ["Se 2.31, Se 2.35, Se 2.45", "Se 2.29, Se 2.37, Se 2.50", "Se 2.38", "Se 2.44", "Se 2.37"], "heights_over_the_clean_slab's_highest_atom_but_H_ang": [1.24, 1.28, 2.16, 2.13, 2.22], "largest_move_of_a_slab_atom_but_H_ang": 0.2, "bader_charge_e": 0.11, "atoms'_Hirshfeld_moments_muB": [-0.1, 0.2, 0.7, 1.2, 0.8], "moment_of_the_cell_muB": 3.0, "highest_filled_and_lowest_empty_level_on_the_mesh_from_the_vacuum_eV": [-4.56, -4.24], "binding_within_the_cluster_lifted_off_and_frozen_eV": 10.64, "binding_of_that_frozen_cluster_to_the_slab_eV": 6.27, "distance_to_its_periodic_image_ang": 8.8, "atoms_from_its_middle_ang": ["Rh -1.81 2.07 -0.56", "Rh 2.71 -0.65 -0.52", "Rh 0.37 0.78 0.35", "Rh 0.48 -1.69 0.32", "Rh -1.74 -0.51 0.41"], "nearest_slab_atoms_ang": ["Se 1.19 0.43 -1.85", "Se -2.01 0.16 -1.84", "Se -0.21 3.30 -1.76", "Se 2.99 -2.67 -1.73", "Se -0.28 -2.56 -1.83", "Se -3.66 3.20 -1.70", "Se 4.65 0.33 -1.74", "Mo -1.95 2.23 -3.43", "Mo 2.98 -0.65 -3.42"]}, "heaped": {"shape": "three-dimensional", "raised_atoms": 1, "distances_between_neighbours_ang": [2.39, 2.51, 2.51, 2.54, 2.54, 2.6, 2.6, 3.06], "each_atom's_nearest_in_the_slab_ang": ["Se 2.45", "Se 2.45", "Se 2.28, Se 2.40, Se 2.50", "Se 2.28, Se 2.40, Se 2.50", "Se 3.53"], "heights_over_the_clean_slab's_highest_atom_but_H_ang": [2.11, 2.11, 1.29, 1.29, 3.32], "largest_move_of_a_slab_atom_but_H_ang": 0.21, "bader_charge_e": 0.14, "atoms'_Hirshfeld_moments_muB": [0.1, 0.1, 0.1, 0.1, 0.5], "moment_of_the_cell_muB": 1.0, "highest_filled_and_lowest_empty_level_on_the_mesh_from_the_vacuum_eV": [-4.52, -4.07], "binding_within_the_cluster_lifted_off_and_frozen_eV": 12.15, "binding_of_that_frozen_cluster_to_the_slab_eV": 5.4, "distance_to_its_periodic_image_ang": 9.9, "atoms_from_its_middle_ang": ["Rh -1.19 1.32 0.08", "Rh 1.19 1.32 0.08", "Rh 1.53 -1.06 -0.73", "Rh -1.53 -1.06 -0.73", "Rh 0.00 -0.52 1.30"], "nearest_slab_atoms_ang": ["Se 0.00 -0.28 -2.23", "Se 3.44 -0.28 -1.96", "Se -3.44 -0.28 -1.96", "Se -1.65 2.50 -2.02", "Se 1.65 2.50 -2.02", "Se 1.66 -3.24 -1.96", "Se -1.66 -3.24 -1.96", "Mo 1.72 -1.32 -3.69", "Mo -1.72 -1.32 -3.69"]}}, "lone_adatom": {"binding_against_the_free_atom_eV": {"r²SCAN+rVV10": 2.69, "PBEsol": 3.54, "rev-vdW-DF2": 3.0}, "in_r²SCAN+rVV10": {"each_atom's_nearest_in_the_slab_ang": ["Se 2.35, Se 2.35, Se 2.37"], "heights_over_the_clean_slab's_highest_atom_but_H_ang": [1.23], "largest_move_of_a_slab_atom_but_H_ang": 0.18, "bader_charge_e": 0.1, "atoms'_Hirshfeld_moments_muB": [0.7], "moment_of_the_cell_muB": 1.0, "highest_filled_and_lowest_empty_level_on_the_mesh_from_the_vacuum_eV": [-4.92, -4.59]}}, "free_atom's_unpaired_electrons": {"r²SCAN+rVV10": 3.0, "PBEsol": 3.0, "rev-vdW-DF2": 3.0, "HSE06+D3(BJ)": 3.0}, "bulk_metal_cohesive_energy_eV": {"r²SCAN+rVV10": 5.79, "PBEsol": 6.68, "rev-vdW-DF2": 6.11}, "clean_slab_in_r²SCAN+rVV10": {"band_edges_from_the_vacuum_on_a_3x3_mesh_through_Gamma_eV": [-5.58, -4.01]}, "other_runs": "Those of the lone adatom, the clean slab and the other references are in this pair's record of two atoms, and each smaller cluster's in its own.", "notes_on_the_results": {"doubts": ["With 2 and 3 Rh a reacted structure lies lower in r²SCAN+rVV10, so the intact ones that the energies use are only metastable."]}, "run_times": ["relaxations with a learned potential, and not DFT, 5 runs (53 atoms): 1 to 13 s each on one shared H100.", "search for a cluster's structures on the learned potential PET-MAD-S v1.6.0 (53 atoms): 153 s on 8 vCPUs (Intel Xeon).", "search for a cluster's structures on the learned potential PET-OMat-S v1.0.0 (53 atoms): 163 s on 8 vCPUs (Intel Xeon).", "r²SCAN+rVV10 points of a first look at a cluster, in the DFT code, 12 runs (53 atoms): 186 to 619 s each on 8 vCPUs (AMD EPYC, AMD EPYC 9755, Intel Xeon).", "r²SCAN+rVV10 points of a first look at a cluster (first steps chosen on PET-MAD-S v1.6.0, corrected to them), in the DFT code, 5 runs (53 atoms): 255 to 566 s each on 8 vCPUs (AMD EPYC, AMD EPYC 9755, Intel Xeon).", "r²SCAN+rVV10 points of a first look at a cluster (first steps chosen on PET-OMat-S v1.0.0, corrected to them), in the DFT code, 6 runs (53 atoms): 199 to 1,861 s each on 8 vCPUs (AMD EPYC, AMD EPYC 9755, Intel Xeon).", "r²SCAN+rVV10 points that relax a cluster, in the DFT code, 3 runs (53 atoms): 169 to 194 s each on 8 vCPUs (AMD EPYC 9755, Intel Xeon).", "r²SCAN+rVV10 points that relax a cluster (first steps chosen on PET-OMat-S v1.0.0, corrected to them), in the DFT code (53 atoms): 147 s on 8 vCPUs (AMD EPYC 9755).", "r²SCAN+rVV10 points that relax a cluster, with the search for lower states, in the DFT code, 2 runs (53 atoms): 670 to 1,663 s each on 16 vCPUs (AMD EPYC, Intel Xeon).", "r²SCAN+rVV10 points that relax a cluster, with the search for lower states (first steps chosen on PET-OMat-S v1.0.0, corrected to them), in the DFT code (53 atoms): 3,181 s on 16 vCPUs (Intel Xeon).", "PBEsol points that relax a cluster, with the search for lower states, in the DFT code, 2 runs (53 atoms): 355 to 659 s each on 16 vCPUs (Intel Xeon, Intel Xeon Platinum 8375C).", "rev-vdW-DF2 points that relax a cluster, with the search for lower states, in the DFT code, 2 runs (53 atoms): 414 to 612 s each on 16 vCPUs (Intel Xeon).", "r²SCAN+rVV10 single points of a cluster lifted off its slab, with the search for lower states, in the DFT code, 2 runs (5 atoms): 503 to 758 s each on 8 vCPUs (AMD EPYC 9755)."]}